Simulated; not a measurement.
{"what": "One Ar atom of 15 eV hits a rearranged form of bare β-Si₃N₄(0001), along the normal, as an ion from a plasma would", "aimed_at": "a point 0.1 Å from the highest Si atom", "series": "Other records change one of the energy, the projectile, the angle, the aim and the surface.", "method": "Born–Oppenheimer dynamics on r²SCAN forces from plane-wave PAW DFT in VASP, at a cutoff of 400 eV, with the PAW files Si_GW, N_GW_new, H_GW and Ar_GW, the Γ point, Gaussian smearing of 0.08 eV and no dipole correction. Our script moved the atoms by velocity Verlet, with a varying time step. The slab was relaxed in r²SCAN, to forces of 0.02 eV/Å, and starts at rest, with no thermal or zero-point motion. The Ar arrives as a neutral atom with 15 eV far from the surface, and stands for an ion that has been neutralised on its way in. The atoms at the slab's back are on weak springs, with friction and a mass of at least 16 daltons, so that they take up the shock as a deep solid would. Atoms over 4.9 Å to the side of the first contact have a weaker friction, which takes up what would have spread sideways, unless the projectile has touched them or they're off their sites. Spin-polarised states are tried as atoms come loose. They're also tried every 70 steps while a bond is broken. If a trial's state is lower, and the atom or group that gains the moment is loose, that gets the difference back as motion, having been pulled back by too high a state. Otherwise the difference is lost. Whatever comes clear of the slab is taken out of the cell, and its energy is corrected for the rest of its way by calculating it and the slab apart. The run ends 60 fs after the last atom had 1 eV or was on its way out, or at a limit of time or steps. It goes on for up to 510 fs after the hardest collision while a halogen, or a projectile heavier than He, is driven in and most of the energy is potential, since it may then rebound. If a bond has changed, an atom other than H is over 2 Å from its place, or the slab has gained or lost an atom, it's then relaxed with its back held, which is a sudden quench.", "surface": "The slab was cut from the bulk crystal, with five atomic planes. Its lowest layers are held at the bulk's places, and their cut bonds are capped with H. Its top was annealed with the learned potential PET-MAD-S 1.6, and r²SCAN+rVV10 then chose among several forms. This is the cleaved face, whose threefold Si and twofold N atoms have states in the gap. The crystal's own narrow channels run straight through the slab, to its held back. All that, and any count in its name, describes the surface as it was first made. A further search with nothing added, on learned potentials and then in DFT, found a rearranged form, which is the start here. Its energy against the first, in eV a cell, is -1.51 in r²SCAN+rVV10, -1.93 in RPBE and -1.71 in rev-vdW-DF2. Back bonds broken: 3 Si–N. New ones: 9 Si–N. Pairs of tetrahedra that share an edge, which may be unusually reactive: 9, against 0 at first. A real surface needn't have this form. The cell is Si₄₅N₆₀H₁₈, over 150 Å², and 7.5 Å thick. Here only 60 atoms count as its back, and the rest are free.", "known_errors": "This is one trajectory, and no yield or mean. The first collision changes smoothly with the aim and the energy, but what leaves and what damage stays can change wholly with a shift of a few tenths of an Å, as a real surface's vibrations would bring. The surface is undamaged, where one under a plasma is soon disordered. The electrons stay in their ground state, so an ion's neutralisation energy and any heating of the electrons are left out. The usual cells' sizes and frictions were tested with the learned potential NEP89 and a ZBL repulsion, on 780 impacts of Ar at 25 to 75 eV on 13 surfaces, against cells of about 800 to 1,500 atoms, which for the amorphous ones were wider but no deeper. The projectile's fate was the same in 97%, and the energy that it kept differed by a mean 0.4% of the impact's. Where either cell lost an atom off its top, both lost as many in about 70%. The counts of broken bonds differed by 28% of their mean. This sort of impact hasn't been checked against measurements.", "depths": "Depths count down from the host's top, which is the highest atom of its own elements in the slab at rest, outside any loose molecule, and are negative above that. Bonds are judged by distance.", "first_atoms_near_the_line_of_flight_in_r²SCAN": [{"atom": "Si", "depth_Å": 0.61, "off_the_line_by_Å": 0.1, "bonded_to": "4 N", "its_shortest_bond_Å": 1.68, "Bader_charge_e": 3.01}, {"atom": "N", "depth_Å": 0.0, "off_the_line_by_Å": 1.66, "bonded_to": "2 Si", "its_shortest_bond_Å": 1.63, "Bader_charge_e": -2.14}, {"atom": "N", "depth_Å": 0.46, "off_the_line_by_Å": 1.78, "bonded_to": "3 Si", "its_shortest_bond_Å": 1.74, "Bader_charge_e": -2.22}, {"atom": "N", "depth_Å": 0.78, "off_the_line_by_Å": 1.71, "bonded_to": "3 Si", "its_shortest_bond_Å": 1.73, "Bader_charge_e": -2.25}], "outcome_in_r²SCAN": "The Ar is reflected, and keeps 2.28 eV (15.2% of its energy). Nothing else leaves within 198 fs. No bond is left broken or new.", "the_trajectory_in_r²SCAN": {"fs": 198, "steps": 82, "the_projectile's_greatest_depth_Å": -0.76, "its_closest_approaches_Å": {"N": 2.14, "Si": 1.62}, "what_came_clear": [{"what": "Ar", "through": "the top", "clear_after_fs": 139, "kinetic_energy_far_away_eV": 2.28, "degrees_from_the_normal": 15, "turned_by_degrees": 165, "cost_of_the_rest_of_its_way_when_taken_out_eV": 0.02}], "greatest_kinetic_energy_of_one_of_the_slab's_atoms_eV": {"Si": {"in_the_trajectory": 3.83, "from_a_head-on_collision_of_two_free_atoms": 14.54}, "N": {"in_the_trajectory": 1.83, "from_a_head-on_collision_of_two_free_atoms": 11.53}}, "where_the_energy_is_at_the_end_eV": {"the_motion_of_all_that_left": 2.28, "the_motion_of_all_that_stayed": 2.83, "potential_energy": 4.0, "taken_up_by_friction": 6.13, "lost_by_the_total's_error": -0.24}, "some_steps": {"columns": ["fs", "the projectile's depth, Å", "its kinetic energy, eV", "its nearest atom, Å", "the slab's kinetic energy, eV", "the potential energy, eV"], "rows": [[1.3, -3.19, 15.02, "N 3.60", 0.0, -0.02], [8.9, -2.54, 14.95, "N 3.04", 0.0, 0.05], [16.6, -1.89, 14.23, "Si 2.51", 0.01, 0.75], [24.8, -1.25, 10.63, "Si 1.88", 0.28, 4.09], [30.9, -0.89, 3.75, "Si 1.62", 2.22, 9.14], [47.2, -0.85, 1.01, "Si 2.30", 6.49, 7.54], [68.0, -1.4, 2.12, "N 3.02", 3.78, 8.65], [87.8, -2.03, 2.29, "N 3.37", 3.82, 7.58], [106.7, -2.64, 2.32, "N 3.66", 5.95, 4.59], [125.1, -3.23, 2.31, "Si 4.03", 5.48, 4.5], [167.2, null, null, null, 3.64, 4.49]]}}, "the_hardest_collision": {"about": "The step with the greatest force on the projectile, before anything had left. Its potential energy counts from the slab at rest and the projectile far away, and is a single point in each method on r²SCAN's structures.", "fs": 30.9, "depth_Å": -0.89, "nearest_atom": "Si", "distance_Å": 1.62, "r²SCAN_force_eV_per_Å": 28.8, "the_projectile's_kinetic_energy_eV": 3.75, "potential_energy_eV": {"r²SCAN": 9.14, "r²SCAN+rVV10": 9.0, "PBEsol": 8.76, "RPBE": 9.84}, "the_methods'_spread": "1.08 eV, which is 7% of the impact's energy"}, "starting_structure": {"about": "36 atoms at and beneath the first contact, relaxed in r²SCAN. All places are in Cartesian Å, with x and y from the aim, and z from the host's top. The line of flight crosses x = y = 0 at z = -0.61.", "cell": [[-6.579, 11.395, 0.0], [-13.158, 0.0, 0.0], [0.0, 0.0, 21.5]], "r²SCAN_gap_on_these_k-points_eV": 3.24, "atoms": ["N -1.66 -0.15 0.00", "N 1.42 1.08 -0.46", "N -2.75 2.45 -0.53", "N 3.83 -1.34 -0.53", "Si -0.09 -0.03 -0.61", "Si -2.83 0.76 -0.66", "Si 3.75 -3.03 -0.66", "N 1.02 -1.37 -0.78", "Si 2.49 -0.23 -0.90", "N -0.08 3.37 -1.71", "N -0.08 -4.23 -1.71", "Si 0.83 -2.71 -1.86", "Si 0.83 4.89 -1.86", "N -4.08 0.49 -1.88", "N 2.50 -3.31 -1.88", "N 2.50 4.29 -1.88", "Si -1.80 3.04 -1.93", "Si 4.78 -0.76 -1.93", "Si -1.80 -4.55 -1.93", "Si 0.87 1.90 -1.94", "N 3.69 0.58 -1.99", "N -2.89 -3.22 -1.99", "N -0.31 0.67 -2.19", "N 0.24 -1.99 -3.36", "Si -3.06 -2.25 -3.39", "N 1.83 1.86 -3.40", "Si 3.52 1.55 -3.39", "N -2.30 2.14 -3.40", "N -2.26 -0.73 -3.42", "Si -0.58 -0.43 -3.44", "Si -3.27 0.68 -3.44", "Si 3.31 -3.12 -3.44", "N -0.09 0.39 -4.86", "Si 0.93 1.79 -4.86", "Si 0.56 -2.84 -4.86", "N -0.11 3.16 -4.86"]}, "run_times": ["r²SCAN relaxation in VASP (123 atoms): 603 s on 32 vCPUs (Intel Xeon).", "single points of a free atom or molecule in VASP, in several spin states (r²SCAN) (1 atoms): 32 s on 16 vCPUs (AMD EPYC).", "a leg of a r²SCAN trajectory in VASP (124 atoms): 2,427 s on 32 vCPUs (AMD EPYC).", "single points in VASP (r²SCAN, r²SCAN+rVV10, PBEsol, RPBE), 2 runs (123 to 124 atoms): 264 to 284 s each on 32 vCPUs (AMD EPYC).", "single points of a free atom or molecule in VASP, in several spin states (r²SCAN, r²SCAN+rVV10, PBEsol, RPBE) (1 atoms): 54 s on 16 vCPUs (AMD EPYC).", "r²SCAN relaxation in VASP, after an impact (123 atoms): 1,029 s on 32 vCPUs (AMD EPYC).", "r²SCAN single point in VASP, with Bader's charges by critic2 (123 atoms): 191 s on 32 vCPUs (Intel Xeon)."]}